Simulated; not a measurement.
{"formula": "Hf4Cu2O", "space_group": "Fd-3m", "property": "magnetic ground state among collinear orders", "method": {"name": "r²SCAN", "program": "dft", "known_error": "On metals with no moment on V to Ni or in an f shell in our tests, it told rightly whether a magnet has a net moment or is an antiferromagnet in 4 of 7, gave moments to 7 of 18 that have no magnetic order, and made weak magnets' moments several times too large. Its competing phases and elements may have used any of our builds. Put on one zero, their energies agreed within 0.13 meV per atom in nine of ten, but about one magnetic run in fifty ended in another state."}, "notes": ["The moments are spins alone, and a site's is that within a sphere whose radius is about 0.4 of its atom's shortest bond.", "A label such as Hf1 counts that element's sites, in the structure's order.", "The values with spin–orbit coupling rest on a further run, with no atom moved and the spins started along c. All the others leave it out."], "caution": "Some of these results are doubtful; see the notes after them.", "values": {"magnetic_order": "ferromagnetic", "kind_of_order_is_decided_in_this_method": false, "net_moment_μB_per_formula_unit": 1.18, "magnetisation_T": 0.12, "site_moments_μB": {"Hf1": 0.04, "Hf2": 0.11, "Cu": 0.05}, "spin_polarisation_at_fermi_level_percent": -6, "with_spin_orbit": {"net_spin_moment_μB_per_formula_unit": 1.12}, "without_it_on_the_same_k_points": {"net_spin_moment_μB_per_formula_unit": 1.21}, "list_of_orders": [{"order": "parallel spins", "energy_meV_per_magnetic_atom": 0}, {"order": "no moments", "energy_meV_per_magnetic_atom": 5.9}]}, "structure": {"origin_choice": 2, "cell": {"a": 12.12}, "sites": [["Hf", "16c", 0, 0, 0], ["Hf", "48f", 0.4412, 0.125, 0.125], ["Cu", "32e", 0.211, 0.211, 0.211], ["O", "16d", 0.5, 0.5, 0.5]], "relaxed_in": "r²SCAN", "starting_structure": "a guess, made by putting other elements into another crystal's structure, and relaxing or resizing it with learned potentials"}, "ground_state": {"method": "r²SCAN", "program": "dft", "energy_above_hull_meV_per_atom": 12}, "notes_on_the_results": {"notes": ["By their coarse meshes of k-points, the list's energies can be several meV off.", "The polarisation is averaged over about 0.1 eV, and is negative since it favours the minority spin.", "The magnetic order is undecided, since a rougher run with opposed spins, which are slight within the atomic spheres, ended near or below parallel spins and wasn't followed up. The values are for the lowest of the other states. The pairs that O bridges at over 140° are Hf–O–Hf at 4.52 Å (180°). DFT often gives a metal weak moments that the real one lacks, so this one's may not be real.", "No state is clearly lower than this one, of those found from eight collinear starts. The list's distances and energies, per magnetic atom, are from rougher runs with fewer k-points, on the structure relaxed from parallel spins. With the full k-points, and relaxed only where that promised a gain, the best other state lies 6.9 meV per magnetic atom higher. Most of the moment lies outside the spheres of the atoms that count as magnetic, so these energies aren't couplings between those atoms' spins. One rougher run, whose opposed spins are slight within the atomic spheres, ended 0.1 meV per magnetic atom below parallel spins, and isn't counted among the other states. So parallel spins may lead by less or not at all. The atoms that count as magnetic here are 3/4 of the Hf."]}}